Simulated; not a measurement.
{"formula": "Pd8Au2Sn", "space_group": "C2/m", "property": "plasma frequency and Fermi velocity", "method": {"name": "r²SCAN", "program": "The DFT code and BoltzTraP2 26.3.1", "known_error": "In our tests on 28 metals, its plasma frequencies missed the measured ones by 13% in the median and were mostly too high, most of all in the magnets Fe and FeSn, at 1.7 and 2.6 times the measured."}, "notes": ["The sums over the Fermi surface are at 300 K, without spin–orbit coupling. The plasma frequency is Drude's, unscreened. All electrons are taken to have one mean free path λ, which isn't calculated. Correlations that make electrons heavier are left out."], "caution": "Some of these results are doubtful; see the notes after them.", "values": {"plasma_frequency_eV": 4.08, "rms_fermi_velocity_1e5_m_per_s": 3.91, "resistivity_times_mean_free_path_1e-16_ohm_m2": 14.4, "lowest_plasma_frequency_eV": 3.74, "highest_plasma_frequency_eV": 4.52, "resistivity_times_mean_free_path_along_best_axis_1e-16_ohm_m2": 12.6, "resistivity_times_mean_free_path_along_worst_axis_1e-16_ohm_m2": 17.7}, "structure": {"cell": {"a": 14.253, "b": 4.02, "c": 6.27, "beta": 105.4}, "sites": [["Pd", "4i", 0.0893, 0, 0.451], ["Pd", "4i", 0.1798, 0, 0.9084], ["Pd", "4i", 0.3647, 0, 0.8224], ["Pd", "4i", 0.4557, 0, 0.2743], ["Au", "4i", 0.2741, 0, 0.361], ["Sn", "2a", 0, 0, 0]], "relaxed_in": "r²SCAN", "starting_structure": "a guess, made by putting other elements into another crystal's structure, and relaxing or resizing it with learned potentials"}, "ground_state": {"method": "r²SCAN", "program": "dft", "energy_above_hull_meV_per_atom": 0, "magnetic_order": "none"}, "notes_on_the_results": {"notes": ["The plasma frequency is 4.52 eV at 26° from [101], 3.95 along b and 3.74 at 18° from [10−1], with a root mean square of 4.08. On their own k-mesh, these sums have 0.66 states per eV and atom at the Fermi level.", "The resistivity times λ is 12.6 × 10⁻¹⁶ Ω m² at 21° from [101], 13.7 along b and 17.7 at 22° from [10−1], with a harmonic mean of 14.4.", "A check of the slopes at some points suggests that the interpolation makes the plasma frequency about 4% too low."]}, "run_times": {"this_property": ["r²SCAN single point with band energies, 40 runs (11 atoms, 280 k-points): from 15 s (bands at 348 k-points) to 34 s (bands at 830 k-points) on 16 vCPUs (AMD EPYC), summing to 18 min.", "BoltzTraP2, band interpolation and Boltzmann transport, 4 runs (11 atoms): from 6 s (9 bands, 128 irreducible k-points) to 45 s (10 bands, 2,646 irreducible k-points) on 4 vCPUs (AMD EPYC), summing to 69 s.", "BoltzTraP2, band interpolation and Boltzmann transport, 2 runs (11 atoms, 10 bands): 4.2 min (7,454 irreducible k-points) and 13 min (14,946 irreducible k-points) on 32 vCPUs (AMD EPYC).", "Together these used 14 vCPU-hours."]}}